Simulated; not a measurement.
{"material": "P2₁/c SrNb₂O₆(010) on Pnma La₂TiO₅(001)", "family": "junctions of semiconductors and insulators", "design": {"substrate": "La2TiO5", "film": "SrNb2O6", "fit": 1}, "method": "One abrupt interface between two stoichiometric slabs in vacuum, at 0 K, with the film strained to the substrate. Indices are on the axes of each space group's standard setting. Each crystal was relaxed beforehand in r²SCAN+rVV10 in VASP. The learned potential PET-MAD ranked its faces and endings, and with D3 chose the arrangement, and but for magnetic metals and some other magnets set the film's thinning and inner displacements and each slab's far face, which DFT holds as they are. r²SCAN+rVV10 in our DFT code (PAW, 480 eV, dipole correction) relaxed up to 6 Å on each side of the interface, and the same atoms of each slab alone, for up to three pairs of endings. The values are those of the pair with the highest work of separation less the cost of its two cuts, which is the potential's less what the bare slabs gain in DFT. Band edges are those of the unstrained bulk crystals in HSE06, plus any spin–orbit shift from r²SCAN in VASP, lined up by the atoms' potentials in each slab's middle, and followed to the interface along any field there.", "check_against_measurements": {"summary": "The valence offsets were compared with published measurements on 103 pairs, whatever face was measured, and the conduction offsets on 40, many of them derived from measured gaps. They were 0.91 and 0.93 eV off (root mean square). Half of the valence offsets were within 0.38 eV, but 19 missed by over 1 eV, and the worst by 3.9 eV. Sorted afterwards, those with a face that is said to be made neutral by a partly filled plane, or with a warning of a field, did no better than predicting no change, and those with a gap of over 6 eV were about 1.2 eV off. The work and the dipole are unchecked. About a fifth of the library was added after this comparison: most of its magnets, ordered alloys and semimetals, every crystal of over 24 atoms, and those with Pr, Nd or a noble gas.", "properties": {"valence offset": {"bar": "missed, with a mean error in a change of 0.92 eV, against a bar of 0.35 and 1.76 for predicting no change", "least_change_taken_as_resolved": "0.95 eV"}, "conduction offset": {"bar": "missed, with a mean error in a change of 0.70 eV, against a bar of 0.35 and 1.42 for predicting no change", "least_change_taken_as_resolved": "0.95 eV"}}}, "warnings": ["Only those faces of La₂TiO₅ that have small cells were tried, so it may have one of lower energy.", "Only those faces of SrNb₂O₆ that have small cells were tried, so it may have one of lower energy.", "Nothing tests how far the two crystals would react in time, or whether this interface could be grown. Other faces, endings or oxygen contents can give very different values."], "caution": "Some of these results are doubtful; see the notes after them.", "substrate": {"formula": "La2TiO5", "space_group": "Pnma", "lattice_lengths_A": [10.996, 3.919, 11.378], "face": "(001)", "cells_in_the_ending": 1, "outer_planes_before_relaxing": "O, La at 0.3 Å, TiO₂ at 1.0 Å, O at 1.5 Å", "on_the_relaxed_bare_face": "each element's outermost atom lies at a depth of 0.0 Å for O, 0.2 Å for La and 0.9 Å for Ti", "hse06_gap_eV": 5.09, "r2scan_rvv10_gap_without_spin_orbit_coupling_eV": 3.82, "spin_orbit_coupling_included": true, "bare_ionisation_energy_eV": 6.11, "bare_electron_affinity_eV": 1.01}, "film": {"formula": "SrNb2O6", "space_group": "P2_1/c", "lattice_lengths_A": [7.688, 5.586, 11.003], "face": "(010)", "cells_in_the_ending": 1, "outer_planes_before_relaxing": "O₂, O₃ at 0.4 Å, SrNb₂O at 1.0 Å, SrNb₂O at 1.4 Å", "on_the_relaxed_bare_face": "each element's outermost atom lies at a depth of 0.0 Å for O, 1.0 Å for Nb and 1.2 Å for Sr", "note": "The lattice lengths are the unstrained crystal's, and the bare levels the strained film's.", "hse06_gap_eV": 4.51, "r2scan_rvv10_gap_without_spin_orbit_coupling_eV": 3.51, "spin_orbit_coupling_included": true, "bare_ionisation_energy_eV": 7.64, "bare_electron_affinity_eV": 3.13}, "fit": "1 cell of SrNb₂O₆(010) on 2 of La₂TiO₅(001), with [100] along [010], in 86.2 Å² and 254 atoms; the film is strained by +2.0% and −0.1% in the plane and −0.8% along its normal", "values": {"valence_offset_eV": -0.76, "conduction_offset_eV": -1.34, "work_of_separation_J_per_m2": 1.46, "shortest_distance_across_A": 1.94, "interface_dipole_eV": 0.78, "alignment": "staggered (type II), with the lower conduction edge in SrNb₂O₆ and the higher valence edge in La₂TiO₅"}, "standard_errors": {}, "definitions": {"valence_offset_eV": "The film's valence edge less the substrate's.", "conduction_offset_eV": "The film's conduction edge less the substrate's.", "work_of_separation_J_per_m2": "The energy to part the interface into two relaxed slabs, with the film still strained.", "shortest_distance_across_A": "The shortest distance between an atom of the substrate and one of the film.", "interface_dipole_eV": "How far joining raises the film's levels against the substrate's, from where a common vacuum level puts them."}, "search": ["the learned potential PET-MAD, with D3's dispersion, relaxed 48 placings of 3 pairs of endings, and has a work of separation of 1.56 J/m² for this one", "La₂TiO₅ ends, before relaxing and in one cell of its face, in O, La at 0.3 Å, TiO₂ at 1.0 Å, O at 1.5 Å", "SrNb₂O₆ ends, before relaxing and in one cell of its face, in O₂, O₃ at 0.4 Å, SrNb₂O at 1.0 Å, SrNb₂O at 1.4 Å"], "other_endings": ["in the same DFT with La₂TiO₅ ending in La, O at 0.3 Å, TiO₂ at 2.0 Å, O at 2.6 Å, which ranks 0.30 J/m² behind: valence offset −1.00 eV, conduction offset −1.59 eV, dipole +2.20 eV and work of separation 1.20 J/m², with a bare ionisation energy of 4.45 eV for La₂TiO₅ and Nb–O nearest across (its joined cell's furthest atom, of O, moved 2.17 Å; less sure, for a rearranged joined cell and a rearranged bare slab)", "in the same DFT with La₂TiO₅ ending in O, La at 0.5 Å, O at 0.8 Å, TiO at 2.6 Å (the cut goes through a plane of TiO₂, and leaves it partly filled, with O), which ranks 0.30 J/m² behind: valence offset +0.32 eV, conduction offset −0.27 eV, dipole +2.30 eV and work of separation 1.26 J/m², with a bare ionisation energy of 5.66 eV for La₂TiO₅ and Nb–O nearest across (its joined cell's furthest atom, of La, moved 1.95 Å; less sure, for a rearranged joined cell and a rearranged bare slab)"], "bonding": "shortest distance across 1.94 Å (Nb–O, the film's atom first); contacts within 1.17 times their covalent radii and 0.7 Å of both atoms' shortest: Nb–O 2.3 per nm² at 1.94–1.95 Å, O–Ti 2.3 per nm² at 2.01–2.12 Å, O–La 4.6 per nm² at 2.57–2.86 Å, Sr–O 3.5 per nm² at 2.58–2.64 Å", "structure": {"cell_A": [[7.839, 0.0, 0.0], [0.0, 10.996, 0.0], [0.0, 0.0, 56.0]], "symbols": "O La O O Ti O La O O La O Ti O O La O O La O O Ti O La O O La O Ti O O La O O La O O Ti O La O O La O Ti O O La O O La O O Ti O La O O La O Ti O O La O O La O O Ti O La O O La O Ti O O La O O La O O Ti O La O O La O Ti O O La O O La O O Ti O La O O La O Ti O O La O O La O O Ti O La O O La O Ti O O La O O O O O O Sr Nb O Nb Nb O Nb Sr O O O O O O O O O O Sr Nb O Nb Nb O Nb Sr O O O O O O O O O O Sr Nb O Nb Nb O Nb Sr O O O O O O O O O O Sr Nb O Nb Nb O Nb Sr O O O O O O O O O O Sr Nb O Nb Nb O Nb Sr O O O O O O O O O O Sr Nb O Nb Nb O Nb Sr O O O O O O O O O O Sr Nb O Nb Nb O Nb Sr O O O O O", "substrate_atoms": 128, "positions_from_the_learned_potential_A": [[2.94, 2.51, 7.42], [0.98, 3.83, 7.64], [2.94, 5.24, 8.28], [2.95, 8.78, 7.98], [0.97, 8.96, 8.41], [0.98, 10.55, 9.12], [2.94, 1.13, 9.32], [0.98, 2.5, 9.55], [0.98, 7.91, 9.85], [2.94, 6.41, 10.15], [0.98, 5.17, 10.93], [0.99, 3.42, 11.22], [2.94, 2.94, 11.23], [2.94, 10.93, 11.49], [0.98, 9.54, 11.91], [2.94, 8.01, 12.22], [0.98, 3.0, 13.01], [2.94, 1.49, 13.31], [0.98, 0.09, 13.78], [0.98, 8.11, 14.03], [2.94, 7.63, 14.07], [2.94, 5.91, 14.55], [0.98, 4.45, 15.06], [2.94, 3.09, 15.22], [2.94, 8.59, 15.7], [0.98, 9.94, 15.86], [2.94, 0.41, 16.37], [2.94, 2.13, 16.85], [0.98, 2.61, 16.89], [0.98, 5.59, 17.14], [2.94, 6.99, 17.61], [0.98, 8.5, 17.92], [2.94, 2.49, 18.7], [0.98, 4.0, 19.0], [2.94, 5.41, 19.47], [2.94, 8.38, 19.72], [0.98, 8.87, 19.76], [0.98, 10.59, 20.24], [2.94, 1.05, 20.75], [0.98, 2.41, 20.91], [0.98, 7.91, 21.39], [2.94, 6.55, 21.55], [0.98, 5.09, 22.06], [0.98, 3.37, 22.54], [2.94, 2.88, 22.58], [2.94, 10.9, 22.83], [0.98, 9.5, 23.3], [2.94, 7.99, 23.6], [0.96, 3.04, 24.38], [2.92, 1.47, 24.72], [0.97, 0.07, 25.09], [1.01, 8.1, 25.41], [2.86, 7.72, 25.45], [2.93, 6.08, 26.23], [0.87, 4.53, 26.45], [2.78, 3.29, 26.59], [3.04, 8.78, 26.94], [1.03, 10.08, 27.3], [2.84, 0.66, 27.19], [2.91, 2.21, 28.07], [0.69, 2.63, 28.28], [1.04, 5.47, 28.65], [3.15, 6.84, 28.59], [1.47, 8.26, 28.92], [6.86, 2.51, 7.42], [4.9, 3.83, 7.64], [6.86, 5.24, 8.28], [6.87, 8.78, 7.98], [4.89, 8.96, 8.41], [4.9, 10.55, 9.12], [6.86, 1.13, 9.32], [4.9, 2.5, 9.55], [4.9, 7.91, 9.85], [6.86, 6.41, 10.15], [4.9, 5.17, 10.93], [4.91, 3.42, 11.22], [6.86, 2.94, 11.23], [6.86, 10.93, 11.49], [4.9, 9.54, 11.91], [6.86, 8.01, 12.22], [4.9, 3.0, 13.01], [6.86, 1.49, 13.31], [4.9, 0.09, 13.78], [4.9, 8.11, 14.03], [6.86, 7.63, 14.07], [6.86, 5.91, 14.55], [4.9, 4.45, 15.06], [6.86, 3.09, 15.22], [6.86, 8.59, 15.7], [4.9, 9.94, 15.86], [6.86, 0.41, 16.37], [6.86, 2.13, 16.85], [4.9, 2.61, 16.89], [4.9, 5.59, 17.14], [6.86, 6.99, 17.61], [4.9, 8.5, 17.92], [6.86, 2.49, 18.7], [4.9, 4.0, 19.0], [6.86, 5.41, 19.47], [6.86, 8.38, 19.72], [4.9, 8.87, 19.76], [4.9, 10.59, 20.24], [6.86, 1.05, 20.75], [4.9, 2.41, 20.91], [4.9, 7.91, 21.39], [6.86, 6.55, 21.55], [4.9, 5.09, 22.06], [4.9, 3.37, 22.54], [6.86, 2.88, 22.58], [6.86, 10.9, 22.83], [4.9, 9.5, 23.3], [6.86, 7.99, 23.6], [4.87, 3.04, 24.39], [6.85, 1.46, 24.71], [4.9, 0.09, 25.1], [4.94, 8.08, 25.37], [6.77, 7.72, 25.49], [6.81, 6.07, 26.23], [4.84, 4.48, 26.42], [6.76, 3.22, 26.53], [6.91, 8.72, 27.06], [4.92, 10.18, 27.33], [6.89, 0.62, 27.29], [6.75, 2.2, 28.08], [4.71, 2.41, 27.96], [5.03, 5.43, 28.68], [7.06, 6.97, 28.81], [5.06, 8.31, 28.99], [1.94, 10.31, 48.57], [6.07, 10.31, 48.58], [4.03, 1.28, 48.15], [1.77, 7.2, 48.18], [6.2, 7.2, 48.16], [3.99, 4.41, 47.33], [2.24, 0.94, 47.56], [4.0, 8.89, 47.29], [6.04, 0.94, 47.54], [5.92, 8.78, 47.38], [0.1, 1.18, 47.56], [1.97, 8.77, 47.37], [0.08, 5.66, 47.14], [5.78, 2.82, 46.82], [2.21, 2.82, 46.81], [0.1, 9.06, 46.82], [5.78, 10.97, 46.04], [2.37, 0.0, 46.03], [2.27, 5.34, 45.92], [5.72, 5.35, 45.92], [0.06, 3.67, 45.39], [2.3, 8.19, 45.4], [5.74, 8.21, 45.39], [0.12, 10.76, 44.85], [1.84, 3.42, 44.92], [0.09, 6.56, 44.78], [5.91, 3.4, 44.88], [6.08, 6.59, 44.49], [4.01, 3.42, 44.73], [2.24, 6.57, 44.45], [4.03, 9.94, 44.51], [6.34, 1.83, 43.93], [1.66, 1.84, 43.9], [4.03, 6.45, 43.92], [6.18, 4.69, 43.46], [1.85, 4.71, 43.46], [1.81, 10.22, 43.12], [6.23, 10.21, 43.12], [4.03, 0.9, 42.66], [1.67, 7.32, 42.66], [6.33, 7.31, 42.62], [4.01, 4.53, 42.08], [2.27, 1.06, 42.11], [4.01, 8.92, 42.06], [6.11, 1.08, 42.06], [5.84, 8.93, 41.73], [0.1, 1.09, 41.73], [1.84, 8.94, 41.68], [0.1, 5.46, 41.71], [5.62, 2.69, 41.17], [2.44, 2.67, 41.13], [0.08, 9.1, 41.13], [5.72, 10.79, 40.67], [2.3, 10.78, 40.67], [2.3, 5.28, 40.35], [5.71, 5.29, 40.34], [0.08, 3.6, 39.89], [2.44, 8.17, 39.89], [5.61, 8.18, 39.86], [0.1, 10.96, 39.31], [1.84, 3.44, 39.34], [0.09, 6.58, 39.29], [5.84, 3.43, 39.29], [6.11, 6.58, 38.96], [4.01, 3.41, 38.96], [2.27, 6.55, 38.91], [4.01, 10.04, 38.94], [6.34, 1.81, 38.4], [1.67, 1.83, 38.36], [4.03, 6.4, 38.35], [6.23, 4.71, 37.9], [1.81, 4.72, 37.9], [1.81, 10.22, 37.58], [6.23, 10.21, 37.58], [4.03, 0.9, 37.12], [1.67, 7.32, 37.12], [6.33, 7.31, 37.08], [4.01, 4.53, 36.54], [2.27, 1.06, 36.57], [4.01, 8.92, 36.52], [6.11, 1.08, 36.52], [5.84, 8.93, 36.19], [0.1, 1.09, 36.19], [1.84, 8.94, 36.14], [0.1, 5.46, 36.17], [5.62, 2.69, 35.62], [2.44, 2.67, 35.59], [0.08, 9.1, 35.59], [5.72, 10.79, 35.13], [2.3, 10.78, 35.13], [2.31, 5.29, 34.76], [5.74, 5.31, 34.73], [0.13, 3.62, 34.36], [2.43, 8.12, 34.33], [5.63, 8.14, 34.29], [0.05, 0.03, 33.85], [1.9, 3.51, 33.83], [0.1, 6.61, 33.67], [5.89, 3.5, 33.8], [6.16, 6.61, 33.28], [4.07, 3.41, 33.43], [2.29, 6.56, 33.25], [3.95, 10.04, 33.53], [6.39, 1.89, 32.86], [1.64, 1.96, 32.73], [4.02, 6.33, 32.72], [6.34, 4.66, 32.29], [1.92, 4.68, 32.28], [1.68, 10.3, 32.19], [6.06, 10.26, 32.17], [4.05, 0.97, 31.71], [1.58, 7.28, 31.5], [6.11, 7.3, 31.4], [4.31, 4.24, 30.98], [2.31, 0.96, 31.13], [3.66, 8.88, 31.23], [6.18, 1.03, 31.08], [5.42, 9.04, 30.76], [0.15, 1.04, 30.8], [1.45, 9.01, 30.73], [0.45, 3.8, 30.56], [6.12, 2.64, 30.01], [2.64, 2.54, 30.0], [7.5, 9.11, 30.32], [5.49, 10.82, 29.71], [2.2, 10.67, 29.7]], "relaxed_positions_A": [[2.94, 2.51, 7.42], [0.98, 3.83, 7.64], [2.94, 5.24, 8.28], [2.95, 8.78, 7.98], [0.97, 8.96, 8.41], [0.98, 10.55, 9.12], [2.94, 1.13, 9.32], [0.98, 2.5, 9.55], [0.98, 7.91, 9.85], [2.94, 6.41, 10.15], [0.98, 5.17, 10.93], [0.99, 3.42, 11.22], [2.94, 2.94, 11.23], [2.94, 10.93, 11.49], [0.98, 9.54, 11.91], [2.94, 8.01, 12.22], [0.98, 3.0, 13.01], [2.94, 1.49, 13.31], [0.98, 0.09, 13.78], [0.98, 8.11, 14.03], [2.94, 7.63, 14.07], [2.94, 5.91, 14.55], [0.98, 4.45, 15.06], [2.94, 3.09, 15.22], [2.94, 8.59, 15.7], [0.98, 9.94, 15.86], [2.94, 0.41, 16.37], [2.94, 2.13, 16.85], [0.98, 2.61, 16.89], [0.98, 5.59, 17.14], [2.94, 6.99, 17.61], [0.98, 8.5, 17.92], [2.94, 2.49, 18.7], [0.98, 4.0, 19.0], [2.94, 5.41, 19.47], [2.94, 8.38, 19.72], [0.98, 8.87, 19.76], [0.98, 10.59, 20.24], [2.94, 1.05, 20.75], [0.98, 2.41, 20.91], [0.98, 7.91, 21.39], [2.94, 6.55, 21.55], [0.98, 5.09, 22.06], [0.98, 3.37, 22.54], [2.94, 2.88, 22.58], [2.94, 10.9, 22.83], [0.98, 9.5, 23.3], [2.94, 7.99, 23.6], [0.97, 3.04, 24.4], [2.92, 1.47, 24.71], [0.97, 0.07, 25.09], [1.0, 8.08, 25.42], [2.86, 7.71, 25.44], [2.92, 6.05, 26.22], [0.87, 4.51, 26.45], [2.79, 3.27, 26.61], [3.04, 8.77, 26.94], [1.03, 10.08, 27.28], [2.86, 0.65, 27.2], [2.9, 2.19, 28.08], [0.69, 2.61, 28.29], [1.03, 5.48, 28.66], [3.15, 6.84, 28.58], [1.47, 8.27, 28.96], [6.86, 2.51, 7.42], [4.9, 3.83, 7.64], [6.86, 5.24, 8.28], [6.87, 8.78, 7.98], [4.89, 8.96, 8.41], [4.9, 10.55, 9.12], [6.86, 1.13, 9.32], [4.9, 2.5, 9.55], [4.9, 7.91, 9.85], [6.86, 6.41, 10.15], [4.9, 5.17, 10.93], [4.91, 3.42, 11.22], [6.86, 2.94, 11.23], [6.86, 10.93, 11.49], [4.9, 9.54, 11.91], [6.86, 8.01, 12.22], [4.9, 3.0, 13.01], [6.86, 1.49, 13.31], [4.9, 0.09, 13.78], [4.9, 8.11, 14.03], [6.86, 7.63, 14.07], [6.86, 5.91, 14.55], [4.9, 4.45, 15.06], [6.86, 3.09, 15.22], [6.86, 8.59, 15.7], [4.9, 9.94, 15.86], [6.86, 0.41, 16.37], [6.86, 2.13, 16.85], [4.9, 2.61, 16.89], [4.9, 5.59, 17.14], [6.86, 6.99, 17.61], [4.9, 8.5, 17.92], [6.86, 2.49, 18.7], [4.9, 4.0, 19.0], [6.86, 5.41, 19.47], [6.86, 8.38, 19.72], [4.9, 8.87, 19.76], [4.9, 10.59, 20.24], [6.86, 1.05, 20.75], [4.9, 2.41, 20.91], [4.9, 7.91, 21.39], [6.86, 6.55, 21.55], [4.9, 5.09, 22.06], [4.9, 3.37, 22.54], [6.86, 2.88, 22.58], [6.86, 10.9, 22.83], [4.9, 9.5, 23.3], [6.86, 7.99, 23.6], [4.87, 3.05, 24.4], [6.86, 1.46, 24.7], [4.91, 0.09, 25.11], [4.94, 8.07, 25.39], [6.77, 7.7, 25.48], [6.81, 6.05, 26.23], [4.84, 4.46, 26.42], [6.76, 3.2, 26.55], [6.91, 8.71, 27.06], [4.92, 10.16, 27.31], [6.9, 0.61, 27.29], [6.75, 2.19, 28.09], [4.71, 2.41, 28.0], [5.03, 5.44, 28.7], [7.06, 6.97, 28.79], [5.06, 8.3, 29.01], [1.93, 10.31, 48.6], [6.05, 10.3, 48.61], [4.01, 1.27, 48.18], [1.76, 7.19, 48.21], [6.19, 7.2, 48.19], [3.98, 4.4, 47.36], [2.23, 0.93, 47.59], [3.99, 8.88, 47.33], [6.03, 0.94, 47.57], [5.91, 8.77, 47.41], [0.09, 1.18, 47.59], [1.96, 8.76, 47.4], [0.07, 5.65, 47.17], [5.76, 2.81, 46.85], [2.2, 2.81, 46.84], [0.09, 9.05, 46.85], [5.76, 10.97, 46.07], [2.36, -0.01, 46.06], [2.26, 5.33, 45.95], [5.71, 5.34, 45.95], [0.05, 3.67, 45.42], [2.29, 8.18, 45.44], [5.73, 8.21, 45.42], [0.11, 10.75, 44.88], [1.83, 3.41, 44.95], [0.08, 6.56, 44.82], [5.89, 3.39, 44.91], [6.07, 6.58, 44.52], [4.0, 3.41, 44.76], [2.23, 6.56, 44.48], [4.02, 9.93, 44.54], [6.33, 1.82, 43.96], [1.65, 1.84, 43.93], [4.01, 6.45, 43.95], [6.17, 4.68, 43.49], [1.84, 4.7, 43.49], [1.8, 10.21, 43.15], [6.22, 10.2, 43.15], [4.02, 0.89, 42.7], [1.66, 7.32, 42.69], [6.32, 7.3, 42.65], [4.0, 4.53, 42.11], [2.26, 1.05, 42.14], [4.0, 8.91, 42.09], [6.1, 1.07, 42.09], [5.83, 8.92, 41.77], [0.08, 1.08, 41.76], [1.83, 8.93, 41.71], [0.09, 5.45, 41.74], [5.6, 2.68, 41.2], [2.43, 2.67, 41.16], [0.07, 9.09, 41.16], [5.71, 10.78, 40.71], [2.29, 10.77, 40.7], [2.29, 5.27, 40.38], [5.7, 5.28, 40.38], [0.07, 3.6, 39.92], [2.43, 8.16, 39.92], [5.6, 8.18, 39.89], [0.09, 10.95, 39.34], [1.83, 3.43, 39.37], [0.08, 6.57, 39.32], [5.83, 3.42, 39.32], [6.1, 6.57, 38.99], [4.0, 3.4, 38.99], [2.26, 6.55, 38.94], [4.0, 10.03, 38.97], [6.33, 1.81, 38.43], [1.66, 1.82, 38.39], [4.02, 6.39, 38.39], [6.22, 4.7, 37.93], [1.8, 4.71, 37.93], [1.8, 10.21, 37.61], [6.22, 10.2, 37.61], [4.02, 0.89, 37.16], [1.66, 7.32, 37.15], [6.32, 7.3, 37.11], [4.0, 4.53, 36.57], [2.26, 1.05, 36.6], [4.0, 8.91, 36.55], [6.1, 1.07, 36.55], [5.83, 8.92, 36.23], [0.08, 1.08, 36.22], [1.83, 8.93, 36.17], [0.09, 5.45, 36.2], [5.6, 2.68, 35.66], [2.43, 2.67, 35.62], [0.07, 9.09, 35.62], [5.71, 10.78, 35.17], [2.29, 10.77, 35.16], [2.3, 5.29, 34.8], [5.74, 5.3, 34.78], [0.11, 3.62, 34.4], [2.43, 8.12, 34.38], [5.61, 8.14, 34.34], [0.04, 0.02, 33.86], [1.89, 3.51, 33.86], [0.09, 6.62, 33.73], [5.88, 3.49, 33.82], [6.14, 6.6, 33.32], [4.05, 3.41, 33.46], [2.28, 6.57, 33.28], [3.94, 10.05, 33.55], [6.38, 1.89, 32.9], [1.64, 1.95, 32.78], [4.01, 6.34, 32.77], [6.32, 4.68, 32.32], [1.9, 4.69, 32.32], [1.69, 10.3, 32.22], [6.05, 10.26, 32.19], [4.05, 0.97, 31.73], [1.56, 7.31, 31.57], [6.1, 7.31, 31.46], [4.31, 4.26, 30.96], [2.31, 0.97, 31.15], [3.67, 8.88, 31.26], [6.16, 1.02, 31.1], [5.42, 9.03, 30.77], [0.15, 1.04, 30.84], [1.45, 9.02, 30.75], [0.44, 3.82, 30.56], [6.12, 2.65, 30.06], [2.63, 2.55, 30.04], [7.49, 9.12, 30.34], [5.48, 10.83, 29.73], [2.19, 10.69, 29.72]], "largest_force_eV_per_A": 0.045}, "notes_on_the_results": {"warnings": ["The joined cell has rearranged, moving an atom of Sr in SrNb₂O₆ by 1.7 Å, and another search could end elsewhere.", "Alone, the slab of SrNb₂O₆ has rearranged, moving an atom of Sr by 1.6 Å, much as in the joined cell. Its bare levels are that slab's, and the work is measured against it."]}, "run_times": ["structure search with the learned potential PET-MAD and D3 (254 atoms): 1,036 s on 16 vCPUs (Intel Xeon).", "r²SCAN+rVV10 potentials and edges of a bulk crystal in our DFT code, 2 runs (32 to 36 atoms): 9 to 17 s each on 16 vCPUs (AMD EPYC).", "HSE06 band edges of a bulk crystal in our DFT code, 2 runs (32 to 36 atoms): 12 to 17 s each on 60 vCPUs (AMD EPYC).", "r²SCAN+rVV10 relaxation of a slab in our DFT code, 7 runs (126 to 254 atoms): 84 to 3,869 s each on 16 vCPUs (AMD EPYC, Intel Xeon).", "r²SCAN+rVV10 single point of a slab in our DFT code, 7 runs (126 to 254 atoms): 126 to 1,279 s each on 16 vCPUs (Intel Xeon)."]}